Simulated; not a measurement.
{"material": "I4/mcm Ta₂Si(101) on P2₁/c TaON(111)", "family": "metals on semiconductors and insulators", "design": {"substrate": "TaON", "film": "Ta2Si", "fit": 1}, "method": "One abrupt interface between two stoichiometric slabs in vacuum, at 0 K, with the film strained to the substrate. Indices are on the axes of each space group's standard setting. Each crystal was relaxed beforehand in r²SCAN+rVV10 in VASP. The learned potential PET-MAD ranked its faces and endings, and with D3 chose the arrangement, and but for magnetic metals and some other magnets set the film's thinning and inner displacements and each slab's far face, which DFT holds as they are. r²SCAN+rVV10 in our DFT code (PAW, 480 eV, dipole correction) relaxed up to 6 Å on each side of the interface, and the same atoms of each slab alone, for up to three pairs of endings. The values are those of the pair with the highest work of separation less the cost of its two cuts, which is the potential's less what the bare slabs gain in DFT. Band edges are those of the unstrained bulk crystals in HSE06, plus any spin–orbit shift from r²SCAN in VASP, lined up by the atoms' potentials in each slab's middle, and followed to the interface along any field there.", "check_against_measurements": {"summary": "The barriers were compared with published measurements on 249 pairs, whatever face was measured and with a pair's two barriers related by its measured gap, and were 0.45 eV off for electrons and 0.53 for holes (root mean square), with the largest misses on wide gaps. Their differences between two substrates under one metal beat predicting none, though for electrons only narrowly without the gaps of over 5 eV, but those between two metals on one substrate didn't: they were 0.44 eV off against 0.38, though 70% of those measured at 0.2 eV or more had the right sign. The works were compared with those of 62 pairs, mostly from liquid drops on ceramics or glass and then raised by 28% (the median by which the solid metals' calculated surface energies exceed their liquids' measured surface tensions), and were 0.76 J/m² too high on average, most of all on nitrides, SiC and diamond, and their differences were worse than predicting none (1.04 against 0.54 J/m²). The dipole is unchecked. Where two metals' barriers were calculated to differ by 0.65 eV or more, the measured difference was typically a third of that, so a ranking of metals is the calculation's, and may not hold in real contacts. The 25 electron barriers that were calculated at 0.6 eV or less, with 1.5 eV or more for holes, were 0.5 eV too low on average. About a fifth of the library was added after this comparison: most of its magnets, ordered alloys and semimetals, every crystal of over 24 atoms, and those with Pr, Nd or a noble gas. Eleven electron barriers with those metals, seven of them Cr's, were then 0.77 eV off, or 0.43 without Cr on BN, which was 2.2 eV too low. Three more were stopped unfinished.", "properties": {"electron barrier": {"bar": "missed, with an error in a change of substrate of 0.63 eV, against a bar of 0.40 and 1.31 for predicting no change", "least_change_taken_as_resolved": "0.65 eV"}, "hole barrier": {"bar": "missed, with an error in a change of substrate of 0.80 eV, against a bar of 0.40 and 1.71 for predicting no change", "least_change_taken_as_resolved": "0.8 eV"}}, "failed": {"a barrier's change between two metals on one substrate": "an error of 0.44 eV, against a bar of 0.40 and 0.38 for predicting no change", "work of separation": "an error in a change of 1.04 J/m², against a bar of 0.45 and 0.54 for predicting no change"}}, "known_limit": "Against measurements of liquid metals on crystals with a gap, this method's works of separation did worse than predicting no change. They are those of ideal, clean faces, and can be many times the measured ones, above all on diamond, SiC and nitrides.", "warnings": ["Nothing tests how far the two crystals would react in time, or whether this interface could be grown. Other faces, endings or oxygen contents can give very different values."], "caution": "Some of these results are doubtful; see the notes after them.", "substrate": {"formula": "TaON", "space_group": "P2_1/c", "lattice_lengths_A": [4.957, 5.031, 5.174], "face": "(111)", "cells_in_the_ending": 1, "outer_planes_before_relaxing": "ON, ON at 0.6 Å, Ta₄ at 1.2 Å, ON at 1.7 Å", "on_the_relaxed_bare_face": "each element's outermost atom lies at a depth of 0.0 Å for O, 0.2 Å for N and 0.9 Å for Ta", "hse06_gap_eV": 3.08, "r2scan_rvv10_gap_without_spin_orbit_coupling_eV": 2.31, "spin_orbit_coupling_included": true, "bare_ionisation_energy_eV": 7.37, "bare_electron_affinity_eV": 4.29}, "film": {"formula": "Ta2Si", "space_group": "I4/mcm", "lattice_lengths_A": [6.152, 6.152, 5.042], "face": "(101)", "cells_in_the_ending": 1, "outer_planes_before_relaxing": "Ta, Si at 0.3 Å, Ta at 0.7 Å, Ta at 1.9 Å", "on_the_relaxed_bare_face": "each element's outermost atom lies at a depth of 0.0 Å for Si and 0.1 Å for Ta", "note": "The lattice lengths are the unstrained crystal's, and the bare levels the strained film's.", "bare_work_function_eV": 4.02}, "fit": "4 cells of Ta₂Si(101) on 2 of TaON(111), with [10-1] along [10-1], in 92.8 Å² and 240 atoms; the film is strained by −1.4% and −3.8% in the plane and +1.8% along its normal", "values": {"electron_barrier_eV": 0.24, "hole_barrier_eV": 2.84, "work_of_separation_J_per_m2": 2.7, "shortest_distance_across_A": 1.91, "interface_dipole_eV": -0.5}, "standard_errors": {"electron_barrier_eV": 0.2, "hole_barrier_eV": 0.2, "interface_dipole_eV": 0.2}, "definitions": {"electron_barrier_eV": "The substrate's conduction edge less the Fermi level.", "hole_barrier_eV": "The Fermi level less the substrate's valence edge.", "work_of_separation_J_per_m2": "The energy to part the interface into two relaxed slabs, with the film still strained.", "shortest_distance_across_A": "The shortest distance between an atom of the substrate and one of the film.", "interface_dipole_eV": "How far joining raises the film's levels against the substrate's, from where a common vacuum level puts them.", "standard_errors": "Rough allowances for tied endings, a field in a slab, charge in r²SCAN's bands or a semimetal's gap on the k-mesh. They aren't statistical, and leave out the method's own error."}, "search": ["the learned potential PET-MAD, with D3's dispersion, relaxed 32 placings, and has a work of separation of 2.91 J/m² for this one", "TaON ends, before relaxing and in one cell of its face, in ON, ON at 0.6 Å, Ta₄ at 1.2 Å, ON at 1.7 Å", "Ta₂Si ends, before relaxing and in one cell of its face, in Ta, Si at 0.3 Å, Ta at 0.7 Å, Ta at 1.9 Å"], "other_endings": [], "bonding": "shortest distance across 1.91 Å (Si–N, the film's atom first); contacts within 1.17 times their covalent radii and 0.7 Å of both atoms' shortest: Si–N 1.1 per nm² at 1.91 Å, Ta–O 4.3 per nm² at 1.96–2.15 Å, Ta–N 6.5 per nm² at 2.01–2.46 Å, Ta–Ta 1.1 per nm² at 2.74 Å, Si–Ta 2.2 per nm² at 2.75–2.84 Å", "structure": {"cell_A": [[4.082, 6.572, 0.0], [-10.044, 6.572, 0.0], [0.0, 0.0, 44.8]], "symbols": "O N O N Ta Ta Ta Ta N O N O O N O N Ta Ta Ta Ta N O N O O N O N Ta Ta Ta Ta N O N O O N O N Ta Ta Ta Ta N O N O O N O N Ta Ta Ta Ta N O N O O N O N Ta Ta Ta Ta N O N O O N O N Ta Ta Ta Ta N O N O O N O N Ta Ta Ta Ta N O N O O N O N Ta Ta Ta Ta N O N O O N O N Ta Ta Ta Ta N O N O O N O N Ta Ta Ta Ta N O N O O N O N Ta Ta Ta Ta N O N O O N O N Ta Ta Ta Ta N O N O O N O N Ta Ta Ta Ta N O N O Ta Si Ta Ta Si Ta Ta Si Ta Ta Si Ta Ta Si Ta Ta Si Ta Ta Si Ta Ta Si Ta Ta Si Ta Ta Si Ta Ta Si Ta Ta Si Ta Ta Si Ta Ta Si Ta Ta Si Ta Ta Si Ta Ta Si Ta Ta Si Ta Ta Si Ta Ta Si Ta Ta Si Ta Ta Si Ta Ta Si Ta Ta Si Ta", "substrate_atoms": 168, "positions_from_the_learned_potential_A": [[-4.13, 7.82, 7.24], [-7.03, 8.49, 7.44], [-1.97, 6.11, 7.57], [1.32, 5.19, 7.66], [-7.3, 6.61, 8.16], [3.07, 6.15, 8.19], [1.75, 3.25, 8.39], [-5.23, 8.99, 8.42], [-6.5, 10.66, 8.73], [-0.31, 3.18, 8.81], [-5.48, 7.25, 9.28], [-8.29, 7.98, 9.47], [-0.53, 5.62, 9.9], [3.71, 6.27, 10.12], [1.59, 3.9, 10.34], [-5.18, 9.47, 10.52], [-6.55, 10.93, 10.86], [-0.43, 3.87, 10.88], [-4.78, 7.44, 11.17], [-8.65, 6.98, 11.17], [-0.01, 1.86, 11.52], [-6.76, 7.42, 11.7], [-1.86, 5.05, 11.92], [2.42, 5.74, 12.18], [-7.02, 9.93, 12.61], [0.25, 4.06, 12.85], [-4.91, 8.28, 13.12], [-8.68, 7.26, 13.27], [-0.03, 2.15, 13.62], [-6.89, 8.23, 13.67], [-1.2, 5.23, 13.86], [1.99, 4.74, 13.91], [0.59, 6.2, 14.26], [-6.16, 11.76, 14.41], [1.71, 2.83, 14.68], [-1.06, 3.53, 14.92], [-0.46, 1.13, 15.35], [-6.21, 8.4, 15.59], [-1.32, 6.05, 15.86], [1.97, 5.03, 16.01], [0.57, 6.49, 16.36], [-6.28, 12.57, 16.41], [-7.66, 9.58, 16.6], [-4.47, 9.09, 16.65], [-5.87, 10.55, 17.0], [0.4, 2.96, 17.15], [-4.75, 7.18, 17.42], [-7.52, 7.88, 17.66], [0.14, 5.48, 18.09], [-2.63, 6.18, 18.33], [2.26, 3.83, 18.6], [-4.49, 9.38, 18.76], [-5.89, 10.84, 19.1], [0.28, 3.78, 19.15], [-4.08, 7.35, 19.35], [-7.95, 6.86, 19.39], [0.7, 1.75, 19.74], [-6.06, 7.3, 19.89], [-1.17, 4.95, 20.16], [3.12, 5.65, 20.4], [-6.29, 9.84, 20.86], [0.96, 3.95, 21.08], [-4.19, 8.13, 21.36], [-7.96, 7.14, 21.53], [0.66, 2.01, 21.82], [-6.18, 8.14, 21.84], [-0.49, 5.12, 22.08], [2.7, 4.68, 22.12], [1.29, 6.11, 22.45], [-5.45, 11.64, 22.73], [-7.65, 9.33, 22.83], [-0.35, 3.39, 23.06], [0.2, 0.96, 23.56], [-5.51, 8.33, 23.75], [-0.57, 5.77, 24.08], [2.62, 4.95, 24.3], [1.25, 6.44, 24.52], [-2.58, 5.86, 24.74], [-7.02, 9.5, 24.7], [-0.83, 2.41, 24.74], [-5.21, 10.41, 25.27], [1.13, 2.68, 25.35], [-4.04, 7.11, 25.73], [-6.75, 7.87, 25.84], [-1.15, 1.25, 7.24], [0.04, 8.49, 7.44], [-9.03, 6.11, 7.57], [-5.74, 5.19, 7.66], [-0.24, 6.61, 8.16], [-4.0, 6.15, 8.19], [-1.23, 9.82, 8.39], [-2.24, 2.42, 8.42], [-3.52, 4.09, 8.73], [-3.29, 9.76, 8.81], [1.58, 7.25, 9.28], [-1.23, 7.98, 9.47], [-7.6, 5.62, 9.9], [-3.35, 6.27, 10.12], [-5.47, 3.9, 10.34], [-2.19, 2.9, 10.52], [-3.57, 4.36, 10.86], [-3.41, 10.45, 10.88], [2.29, 7.44, 11.17], [-1.59, 6.98, 11.17], [-2.99, 8.43, 11.52], [0.3, 7.42, 11.7], [-4.84, 11.62, 11.92], [-4.64, 5.74, 12.18], [-4.04, 3.36, 12.61], [-2.73, 10.63, 12.85], [-1.93, 1.7, 13.12], [-1.62, 7.26, 13.27], [-3.01, 8.72, 13.62], [0.18, 8.23, 13.67], [-4.18, 11.81, 13.86], [-5.08, 4.74, 13.91], [-6.47, 6.2, 14.26], [-3.18, 5.18, 14.41], [-1.27, 9.4, 14.68], [-4.04, 10.1, 14.92], [-3.44, 7.71, 15.35], [0.85, 8.4, 15.59], [-8.39, 6.05, 15.86], [-5.1, 5.03, 16.01], [-6.49, 6.49, 16.36], [-3.3, 6.0, 16.41], [-0.6, 9.58, 16.6], [-1.49, 2.52, 16.65], [-2.89, 3.98, 17.0], [-2.58, 9.53, 17.15], [2.31, 7.18, 17.42], [-0.46, 7.88, 17.66], [-6.92, 5.48, 18.09], [-5.61, 12.75, 18.33], [-4.8, 3.83, 18.6], [-1.51, 2.81, 18.76], [-2.91, 4.27, 19.1], [-2.7, 10.35, 19.15], [-1.1, 0.78, 19.35], [-0.89, 6.86, 19.39], [-2.28, 8.32, 19.74], [1.01, 7.3, 19.89], [-4.15, 11.52, 20.16], [-3.94, 5.65, 20.4], [-3.36, 3.27, 20.84], [-2.05, 10.51, 21.09], [-1.24, 1.6, 21.33], [-0.91, 7.17, 21.53], [-2.32, 8.61, 21.87], [0.86, 8.15, 21.86], [-7.59, 5.11, 22.1], [-4.39, 4.66, 22.09], [-5.76, 6.04, 22.54], [-2.57, 5.07, 22.75], [-0.57, 9.39, 22.94], [-3.33, 9.99, 23.17], [-2.68, 7.6, 23.66], [-2.54, 1.75, 23.79], [-7.68, 5.9, 24.3], [-4.48, 4.95, 24.78], [-5.84, 6.5, 24.57], [-5.6, 12.45, 24.76], [-3.95, 2.98, 24.88], [-3.76, 8.99, 24.88], [-2.07, 3.89, 25.29], [-1.96, 9.48, 25.53], [-0.98, 0.65, 25.83], [-0.13, 7.64, 25.5], [-3.26, 5.79, 37.45], [-3.74, 3.22, 37.56], [-1.66, 8.25, 36.89], [-0.87, 5.92, 35.7], [-2.9, 4.4, 35.32], [0.74, 8.48, 35.04], [-1.65, 8.26, 33.73], [-2.11, 5.74, 33.39], [0.41, 5.88, 33.03], [0.74, 8.49, 31.77], [-1.29, 7.0, 31.41], [-1.76, 4.48, 31.09], [0.43, 5.89, 29.79], [-0.56, 8.34, 29.49], [-2.52, 6.78, 29.09], [-1.72, 4.44, 27.38], [-3.73, 2.99, 27.64], [-0.23, 6.97, 27.31], [-8.28, 9.08, 37.45], [-8.76, 6.51, 37.56], [-6.68, 11.54, 36.89], [-5.89, 9.2, 35.7], [-7.93, 7.68, 35.32], [-4.29, 11.76, 35.04], [-6.67, 11.54, 33.73], [-7.14, 9.02, 33.39], [-4.61, 9.16, 33.03], [-4.28, 11.79, 31.76], [-6.32, 10.3, 31.4], [-6.77, 7.78, 31.08], [-4.59, 9.19, 29.83], [-5.55, 11.64, 29.46], [-7.58, 10.11, 29.06], [-6.7, 7.8, 27.84], [-8.67, 6.25, 27.4], [-5.1, 10.34, 27.27], [1.29, 7.43, 37.45], [0.81, 4.86, 37.56], [-1.19, 3.32, 36.89], [-0.4, 0.99, 35.7], [1.65, 6.04, 35.32], [1.21, 3.55, 35.04], [-1.18, 3.33, 33.73], [2.44, 7.38, 33.39], [-9.16, 7.52, 33.03], [1.21, 3.57, 31.74], [-0.81, 2.08, 31.41], [2.8, 6.14, 31.08], [-9.14, 7.56, 29.77], [-0.09, 3.41, 29.39], [-2.08, 1.82, 29.14], [2.83, 6.23, 27.65], [0.85, 4.65, 27.34], [0.32, 2.02, 27.21], [-3.73, 10.72, 37.45], [-4.21, 8.15, 37.56], [-6.21, 6.61, 36.89], [-5.42, 4.27, 35.7], [-3.38, 9.33, 35.32], [-3.82, 6.83, 35.04], [-6.2, 6.62, 33.73], [-2.58, 10.67, 33.39], [-4.14, 4.23, 33.03], [-3.81, 6.86, 31.75], [-5.85, 5.37, 31.4], [-2.22, 9.42, 31.1], [-4.14, 4.29, 29.8], [-5.04, 6.67, 29.42], [-7.07, 5.14, 29.06], [-2.18, 9.49, 27.59], [-4.13, 7.93, 27.42], [-4.52, 5.44, 27.04]], "relaxed_positions_A": [[-4.13, 7.82, 7.24], [-7.03, 8.49, 7.44], [-1.97, 6.11, 7.57], [1.32, 5.19, 7.66], [-7.3, 6.61, 8.16], [3.07, 6.15, 8.19], [1.75, 3.25, 8.39], [-5.23, 8.99, 8.42], [-6.5, 10.66, 8.73], [-0.31, 3.18, 8.81], [-5.48, 7.25, 9.28], [-8.29, 7.98, 9.47], [-0.53, 5.62, 9.9], [3.71, 6.27, 10.12], [1.59, 3.9, 10.34], [-5.18, 9.47, 10.52], [-6.55, 10.93, 10.86], [-0.43, 3.87, 10.88], [-4.78, 7.44, 11.17], [-8.65, 6.98, 11.17], [-0.01, 1.86, 11.52], [-6.76, 7.42, 11.7], [-1.86, 5.05, 11.92], [2.42, 5.74, 12.18], [-7.02, 9.93, 12.61], [0.25, 4.06, 12.85], [-4.91, 8.28, 13.12], [-8.68, 7.26, 13.27], [-0.03, 2.15, 13.62], [-6.89, 8.23, 13.67], [-1.2, 5.23, 13.86], [1.99, 4.74, 13.91], [0.59, 6.2, 14.26], [-6.16, 11.76, 14.41], [1.71, 2.83, 14.68], [-1.06, 3.53, 14.92], [-0.46, 1.13, 15.35], [-6.21, 8.4, 15.59], [-1.32, 6.05, 15.86], [1.97, 5.03, 16.01], [0.57, 6.49, 16.36], [-6.28, 12.57, 16.41], [-7.66, 9.58, 16.6], [-4.47, 9.09, 16.65], [-5.87, 10.55, 17.0], [0.4, 2.96, 17.15], [-4.75, 7.18, 17.42], [-7.52, 7.88, 17.66], [0.14, 5.48, 18.09], [-2.63, 6.18, 18.33], [2.26, 3.83, 18.6], [-4.49, 9.38, 18.76], [-5.89, 10.84, 19.1], [0.28, 3.78, 19.15], [-4.08, 7.35, 19.35], [-7.95, 6.86, 19.39], [0.7, 1.75, 19.74], [-6.06, 7.3, 19.89], [-1.17, 4.95, 20.16], [3.12, 5.65, 20.4], [-6.3, 9.84, 20.83], [0.97, 3.96, 21.06], [-4.19, 8.16, 21.34], [-7.96, 7.14, 21.51], [0.66, 2.01, 21.83], [-6.18, 8.13, 21.86], [-0.48, 5.12, 22.08], [2.71, 4.68, 22.13], [1.32, 6.12, 22.46], [-5.45, 11.63, 22.69], [-7.64, 9.33, 22.84], [-0.34, 3.4, 23.05], [0.19, 0.95, 23.53], [-5.5, 8.35, 23.74], [-0.55, 5.74, 24.07], [2.64, 4.96, 24.31], [1.26, 6.46, 24.53], [-2.56, 5.86, 24.77], [-7.03, 9.51, 24.71], [-0.84, 2.42, 24.73], [-5.16, 10.44, 25.24], [1.13, 2.7, 25.29], [-3.99, 7.11, 25.71], [-6.77, 7.88, 25.81], [-1.15, 1.25, 7.24], [0.04, 8.49, 7.44], [-9.03, 6.11, 7.57], [-5.74, 5.19, 7.66], [-0.24, 6.61, 8.16], [-4.0, 6.15, 8.19], [-1.23, 9.82, 8.39], [-2.24, 2.42, 8.42], [-3.52, 4.09, 8.73], [-3.29, 9.76, 8.81], [1.58, 7.25, 9.28], [-1.23, 7.98, 9.47], [-7.6, 5.62, 9.9], [-3.35, 6.27, 10.12], [-5.47, 3.9, 10.34], [-2.19, 2.9, 10.52], [-3.57, 4.36, 10.86], [-3.41, 10.45, 10.88], [2.29, 7.44, 11.17], [-1.59, 6.98, 11.17], [-2.99, 8.43, 11.52], [0.3, 7.42, 11.7], [-4.84, 11.62, 11.92], [-4.64, 5.74, 12.18], [-4.04, 3.36, 12.61], [-2.73, 10.63, 12.85], [-1.93, 1.7, 13.12], [-1.62, 7.26, 13.27], [-3.01, 8.72, 13.62], [0.18, 8.23, 13.67], [-4.18, 11.81, 13.86], [-5.08, 4.74, 13.91], [-6.47, 6.2, 14.26], [-3.18, 5.18, 14.41], [-1.27, 9.4, 14.68], [-4.04, 10.1, 14.92], [-3.44, 7.71, 15.35], [0.85, 8.4, 15.59], [-8.39, 6.05, 15.86], [-5.1, 5.03, 16.01], [-6.49, 6.49, 16.36], [-3.3, 6.0, 16.41], [-0.6, 9.58, 16.6], [-1.49, 2.52, 16.65], [-2.89, 3.98, 17.0], [-2.58, 9.53, 17.15], [2.31, 7.18, 17.42], [-0.46, 7.88, 17.66], [-6.92, 5.48, 18.09], [-5.61, 12.75, 18.33], [-4.8, 3.83, 18.6], [-1.51, 2.81, 18.76], [-2.91, 4.27, 19.1], [-2.7, 10.35, 19.15], [-1.1, 0.78, 19.35], [-0.89, 6.86, 19.39], [-2.28, 8.32, 19.74], [1.01, 7.3, 19.89], [-4.15, 11.52, 20.16], [-3.94, 5.65, 20.4], [-3.35, 3.27, 20.83], [-2.03, 10.53, 21.07], [-1.24, 1.6, 21.31], [-0.91, 7.17, 21.51], [-2.31, 8.62, 21.88], [0.86, 8.15, 21.87], [-7.57, 5.12, 22.1], [-4.38, 4.66, 22.14], [-5.74, 6.07, 22.53], [-2.55, 5.07, 22.73], [-0.56, 9.38, 22.94], [-3.33, 10.01, 23.14], [-2.67, 7.62, 23.62], [-2.54, 1.75, 23.78], [-7.68, 5.93, 24.24], [-4.47, 4.95, 24.64], [-5.83, 6.51, 24.6], [-5.59, 12.46, 24.78], [-3.98, 2.99, 24.89], [-3.77, 8.96, 24.85], [-2.1, 3.87, 25.29], [-1.96, 9.52, 25.52], [-0.97, 0.67, 25.83], [-0.17, 7.62, 25.44], [-3.26, 5.75, 37.48], [-3.75, 3.18, 37.59], [-1.66, 8.21, 36.92], [-0.87, 5.87, 35.73], [-2.91, 4.35, 35.35], [0.73, 8.43, 35.06], [-1.66, 8.22, 33.76], [-2.12, 5.69, 33.42], [0.4, 5.83, 33.05], [0.75, 8.44, 31.77], [-1.29, 6.97, 31.42], [-1.73, 4.46, 31.12], [0.43, 5.92, 29.78], [-0.54, 8.37, 29.48], [-2.5, 6.81, 29.08], [-1.69, 4.47, 27.38], [-3.71, 3.03, 27.63], [-0.19, 7.02, 27.3], [-8.29, 9.04, 37.48], [-8.77, 6.46, 37.59], [-6.69, 11.5, 36.92], [-5.9, 9.16, 35.73], [-7.93, 7.64, 35.35], [-4.29, 11.72, 35.06], [-6.68, 11.5, 33.76], [-7.14, 8.98, 33.42], [-4.62, 9.12, 33.05], [-4.27, 11.74, 31.75], [-6.32, 10.27, 31.42], [-6.75, 7.75, 31.11], [-4.59, 9.22, 29.82], [-5.54, 11.66, 29.44], [-7.54, 10.14, 29.06], [-6.67, 7.81, 27.82], [-8.68, 6.26, 27.41], [-5.08, 10.34, 27.24], [1.29, 7.39, 37.48], [0.8, 4.82, 37.59], [-1.19, 3.28, 36.92], [-0.4, 0.95, 35.73], [1.64, 6.0, 35.35], [1.2, 3.51, 35.06], [-1.19, 3.29, 33.76], [2.43, 7.34, 33.42], [-9.17, 7.48, 33.05], [1.22, 3.52, 31.75], [-0.8, 2.05, 31.42], [2.82, 6.12, 31.11], [-9.15, 7.59, 29.73], [-0.07, 3.44, 29.38], [-2.06, 1.87, 29.14], [2.82, 6.26, 27.65], [0.86, 4.67, 27.35], [0.33, 2.05, 27.18], [-3.73, 10.68, 37.48], [-4.22, 8.11, 37.59], [-6.22, 6.57, 36.92], [-5.43, 4.23, 35.73], [-3.38, 9.28, 35.35], [-3.82, 6.79, 35.06], [-6.21, 6.57, 33.76], [-2.59, 10.62, 33.42], [-4.15, 4.19, 33.05], [-3.81, 6.81, 31.76], [-5.84, 5.34, 31.42], [-2.2, 9.39, 31.12], [-4.14, 4.31, 29.8], [-5.02, 6.69, 29.42], [-7.05, 5.17, 29.07], [-2.16, 9.51, 27.57], [-4.12, 7.95, 27.42], [-4.49, 5.46, 27.05]], "largest_force_eV_per_A": 0.058}, "notes_on_the_results": {"warnings": ["The Fermi level has reached r²SCAN's own conduction band, whose carriers hold it back, so the barriers are less sure. The edges are read just behind the relaxed atoms."]}, "run_times": ["structure search with the learned potential PET-MAD and D3 (240 atoms): 437 s on 16 vCPUs (Intel Xeon).", "r²SCAN+rVV10 potentials and edges of a bulk crystal in our DFT code (12 atoms): 6 s on 16 vCPUs (AMD EPYC).", "HSE06 band edges of a bulk crystal in our DFT code (12 atoms): 8 s on 16 vCPUs (AMD EPYC).", "r²SCAN+rVV10 relaxation of a slab in our DFT code, 3 runs (72 to 240 atoms): 65 to 515 s each on 16 vCPUs (AMD EPYC, Intel Xeon).", "r²SCAN+rVV10 single point of a slab in our DFT code (240 atoms): 244 s on 60 vCPUs (AMD EPYC).", "r²SCAN+rVV10 single point of a slab in our DFT code, 2 runs (72 to 168 atoms): 27 to 313 s each on 16 vCPUs (AMD EPYC)."]}